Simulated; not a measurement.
{"property": "nucleation of a metal on a surface: a small cluster, flat against heaped", "metal": "In", "atoms": 5, "substrate": "bare cubic TaN(100), distorted", "series": ["In clusters on bare cubic TaN(100), distorted, by the number of atoms", "Clusters of 5 atoms on bare cubic TaN(100), distorted, by the metal", "Clusters of 5 In atoms, by the substrate"], "slab": "The slab was cut from the bulk crystal, with 3 atomic layers. The lowest is held at the bulk's places. Its cell has 96 atoms. Real cubic TaN has vacancies. This perfect, thin slab distorts, which in r²SCAN+rVV10 lifts one top N in four and lowers the energy by about 0.17 eV for each top Ta. That pattern is this cell's, not a measured one, and another functional or an adsorbate can change it. ", "method": "Plane-wave PAW DFT, with a dipole correction, a 3×3 k-mesh and 0.15 eV of Gaussian smearing, from which the energies are extrapolated to none. PBEsol (cutoff 510 eV) chose the structures. r²SCAN+rVV10 (510 eV) and RPBE (510 eV) relaxed those again wherever they give a value, with no wider search. All are on r²SCAN+rVV10's lattice. In the DFT code each final energy had a search for lower electronic states with collinear spins, which doesn't try every magnetic order. There is no spin–orbit, zero-point or thermal term, and no vibrations were calculated. The free atom is in each method's lowest state, which needn't be the real atom's.", "search": "The learned potentials PET-MAD-S v1.6.0 and PET-OMat-S v1.0.0 (with D3) and a third one relaxed 470 random, grown and altered starts, and any that split or came within 4.3 Å of its periodic image was dropped. PBEsol at 450 eV on a 2×2 k-mesh shifted off Γ began to relax 22 of their low structures, and went on with 8, of which 3 had the full settings. A potential also chose some of the relaxations' steps, but every structure here ends on DFT's own forces (at most 0.06 eV/Å, or 0.08 in the other relaxed methods).", "definitions": "A cluster is heaped if an atom sits on top of others, or stands over 1.2 Å above one and clearly further from the slab, so an upright one counts. Any other is called flat, and can be tilted, puckered or even three-dimensional. Either may be a saddle. One under which a bond of the slab has parted counts apart, as reacted. Reactions, alloying and defects weren't searched for. But for their difference, the energies are of the lower of flat and heaped, and a positive binding is a gain.", "known_errors": "This method missed our own marks against measurements. In r²SCAN+rVV10, dimers' binding on metals had a median error of 47% (0.09 eV; always guessing the measured median gives 34%), too strong in 6 of 14, with the right sign in 10 of 11 changes over 0.1 eV. Lone atoms' binding, nearly all on metals, had a median error of 26% (0.53 eV; always guessing the measured median gives 15%), too strong in 21 of 26, with the right sign in 48 of 62 changes over 0.1 eV. Whether the flat cluster of six is the lower gave the observed wetting in 50 of 59 pairs, and wrongly said 'wets' in 9 and 'does not wet' in 0, while guessing that metals alone are wetted gets 50. No nitride, silica or passivated face was among these. A search of twice the effort from another seed, on 25 random pairs of this sort, ended over 0.1 eV lower for 8 of 129 structures and as much higher for 1 (by at most 1.2 eV, or 11% of that one's binding against free atoms). It found 6 forms that the first hadn't, and missed 3. With a denser mesh (and a metal one layer thicker) or a wider sheet, the binding per atom of 12 clusters of four against free atoms moved by at most 0.09 eV (2%). Heaped less flat moved by at most 0.11 eV (10% of its mean size), but for one case whose new search missed the lowest heap, by 2.0 eV.", "doubts": ["Some of these results are doubtful; see the notes after them."], "energies_eV": {"heaped less flat, for the whole cluster (positive if flat is lower)": {"PBEsol": 0.33, "r²SCAN+rVV10": 0.38, "RPBE": 0.24}, "binding per atom, against lone adatoms": {"PBEsol": 0.3, "r²SCAN+rVV10": 0.24, "RPBE": 0.24}, "binding of the last atom, against a lone adatom": {"PBEsol": 0.31, "r²SCAN+rVV10": 0.34, "RPBE": 0.29}, "binding per atom, against free atoms": {"PBEsol": 2.73, "r²SCAN+rVV10": 2.71, "RPBE": 1.88}, "binding against two clusters, of 3 and 2 atoms": {"PBEsol": 0.26, "r²SCAN+rVV10": 0.23, "RPBE": 0.17}}, "agreement_on_the_sign": {"heaped less flat, for the whole cluster (positive if flat is lower)": "all 3 methods agree", "binding per atom, against lone adatoms": "all 3 methods agree"}, "structures_in_PBEsol": {"surface_cell_ang": [[12.41, 0.0], [0.0, 12.41]], "flat": {"shape": "planar", "raised_atoms": 0, "distances_between_neighbours_ang": [3.11, 3.13, 3.13, 3.18, 3.19], "each_atom's_nearest_in_the_slab_ang": ["N 2.49", "N 2.40", "N 2.47", "N 2.38", "N 2.45"], "heights_over_the_clean_slab's_highest_atom_but_H_ang": [2.24, 2.05, 2.23, 2.02, 2.11], "largest_move_of_a_slab_atom_but_H_ang": 0.25, "bader_charge_e": 0.35, "atoms'_Hirshfeld_moments_muB": [0.0, 0.0, 0.0, 0.0, 0.0], "moment_of_the_cell_muB": 0.0, "work_function_eV": 3.9, "binding_within_the_cluster_lifted_off_and_frozen_eV": 6.89, "binding_of_that_frozen_cluster_to_the_slab_eV": 6.75, "distance_to_its_periodic_image_ang": 6.1, "atoms_from_its_middle_ang": ["In -0.64 1.22 0.11", "In 2.48 -1.87 -0.08", "In -0.64 -1.91 0.10", "In -3.74 1.24 -0.11", "In 2.55 1.31 -0.02"], "nearest_slab_atoms_ang": ["N -3.70 1.28 -2.49", "N 2.48 -1.84 -2.49", "N 2.51 1.27 -2.47", "N -0.53 -1.88 -2.37", "N -0.70 1.28 -2.37", "Ta -5.32 -0.29 -2.49", "Ta 4.14 -3.35 -2.48", "Ta -5.35 2.84 -2.49", "Ta -2.12 -0.39 -2.46", "Ta 4.16 -0.36 -2.49", "Ta 0.87 -0.22 -2.46", "Ta -2.10 -3.36 -2.50", "Ta 0.91 -3.51 -2.51", "Ta 4.11 2.89 -2.49", "Ta -2.11 2.92 -2.48", "Ta 0.86 2.81 -2.49"]}, "heaped": {"shape": "three-dimensional", "raised_atoms": 1, "distances_between_neighbours_ang": [2.9, 2.94, 2.96, 2.98, 3.41, 3.44, 3.66, 3.82], "each_atom's_nearest_in_the_slab_ang": ["Ta 3.89", "N 2.43", "N 2.44", "N 2.44", "N 2.43"], "heights_over_the_clean_slab's_highest_atom_but_H_ang": [3.59, 2.05, 2.14, 2.15, 2.05], "largest_move_of_a_slab_atom_but_H_ang": 0.28, "bader_charge_e": 0.25, "atoms'_Hirshfeld_moments_muB": [0.0, 0.0, 0.0, 0.0, 0.0], "moment_of_the_cell_muB": 0.0, "work_function_eV": 3.87, "binding_within_the_cluster_lifted_off_and_frozen_eV": 7.14, "binding_of_that_frozen_cluster_to_the_slab_eV": 6.17, "distance_to_its_periodic_image_ang": 8.6, "atoms_from_its_middle_ang": ["In 0.14 0.07 1.19", "In 1.78 1.91 -0.34", "In -1.73 -1.75 -0.25", "In -1.87 1.69 -0.25", "In 1.68 -1.91 -0.35"], "nearest_slab_atoms_ang": ["N 1.57 -1.55 -2.74", "N 1.63 1.53 -2.74", "N -1.45 -1.54 -2.67", "N -1.58 1.52 -2.67", "Ta 3.21 3.16 -2.75", "Ta 3.24 -3.07 -2.73", "Ta -3.01 -3.10 -2.74", "Ta -3.02 3.15 -2.75", "Ta -0.02 -3.24 -2.76", "Ta -0.04 3.11 -2.76", "Ta -3.11 -0.10 -2.77"]}}, "lone_adatom": {"binding_against_the_free_atom_eV": {"PBEsol": 2.43, "r²SCAN+rVV10": 2.46, "RPBE": 1.64}, "in_PBEsol": {"each_atom's_nearest_in_the_slab_ang": ["N 2.33"], "heights_over_the_clean_slab's_highest_atom_but_H_ang": [1.93], "largest_move_of_a_slab_atom_but_H_ang": 0.18, "bader_charge_e": 0.03, "atoms'_Hirshfeld_moments_muB": [0.0], "moment_of_the_cell_muB": 0.0, "work_function_eV": 3.62}}, "free_atom's_unpaired_electrons": {"PBEsol": 1.0, "r²SCAN+rVV10": 1.0, "RPBE": 1.0}, "clean_slab_in_PBEsol": {"work_function_eV": 3.39}, "other_runs": "Those of the lone adatom, the clean slab and the other references are in this pair's record of two atoms, and each smaller cluster's in its own.", "notes_on_the_results": {"doubts": ["The clean slab is magnetic in r²SCAN+rVV10, which may be an artefact, and the energies there include whatever of that magnetism the metal quenches."]}, "run_times": ["relaxations with a learned potential, and not DFT, 5 runs (101 atoms): 1 to 39 s each on one shared H100.", "search for a cluster's structures on the learned potential PET-MAD-S v1.6.0 (101 atoms): 590 s on 8 vCPUs (AMD EPYC).", "search for a cluster's structures on the learned potential PET-OMat-S v1.0.0 (101 atoms): 309 s on 8 vCPUs (Intel Xeon).", "PBEsol points of a first look at a cluster, in the DFT code, 12 runs (101 atoms): 122 to 253 s each on 8 vCPUs (AMD EPYC, AMD EPYC 9755, Intel Xeon).", "PBEsol points of a first look at a cluster (first steps chosen on PET-MAD-S v1.6.0, corrected to them), in the DFT code, 5 runs (101 atoms): 141 to 282 s each on 8 vCPUs (AMD EPYC, AMD EPYC 9755, Intel Xeon).", "PBEsol points of a first look at a cluster (first steps chosen on PET-OMat-S v1.0.0, corrected to them), in the DFT code, 5 runs (101 atoms): 123 to 192 s each on 8 vCPUs (AMD EPYC, AMD EPYC 9755).", "PBEsol points that relax a cluster, in the DFT code, 2 runs (101 atoms): 164 to 304 s each on 8 vCPUs (AMD EPYC).", "PBEsol points that relax a cluster (first steps chosen on PET-OMat-S v1.0.0, corrected to them), in the DFT code, 3 runs (101 atoms): 276 to 1,033 s each on 8 vCPUs (AMD EPYC, AMD EPYC 9755, Intel Xeon).", "PBEsol points that relax a cluster (first steps chosen on PET-MAD-S v1.6.0, corrected to them), in the DFT code, 2 runs (101 atoms): 263 to 980 s each on 8 vCPUs (AMD EPYC, Intel Xeon).", "PBEsol points that relax a cluster, with the search for lower states (first steps chosen on PET-OMat-S v1.0.0, corrected to them), in the DFT code, 2 runs (101 atoms): 490 to 1,235 s each on 32 vCPUs (AMD EPYC, AMD EPYC 9755).", "PBEsol points that relax a cluster, with the search for lower states, in the DFT code (101 atoms): 1,060 s on 32 vCPUs (AMD EPYC).", "r²SCAN+rVV10 points that relax a cluster, with the search for lower states (first steps chosen on PET-OMat-S v1.0.0, corrected to them), in the DFT code (101 atoms): 3,946 s on 32 vCPUs (AMD EPYC).", "RPBE points that relax a cluster, with the search for lower states (first steps chosen on PET-OMat-S v1.0.0, corrected to them), in the DFT code (101 atoms): 1,384 s on 32 vCPUs (AMD EPYC 9755).", "PBEsol single points of a cluster lifted off its slab, with the search for lower states, in the DFT code, 2 runs (5 atoms): 26 to 48 s each on 8 vCPUs (AMD EPYC 9755).", "r²SCAN+rVV10 points that relax a cluster, with the search for lower states, in the DFT code (101 atoms): 8,128 s on 32 vCPUs (AMD EPYC).", "RPBE points that relax a cluster, with the search for lower states, in the DFT code (101 atoms): 1,978 s on 32 vCPUs (AMD EPYC 9755)."]}